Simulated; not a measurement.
{"what": "One Cl atom of 5 eV hits fluorinated monoclinic HfO₂(-111), with 18.3 F per nm², along the normal, as an ion from a plasma would", "aimed_at": "a point 0.1 Å from the highest Hf atom", "series": "Other records change one of the energy, the projectile, the angle, the aim and the surface.", "method": "Born–Oppenheimer dynamics on r²SCAN forces from plane-wave PAW DFT in VASP, at a cutoff of 400 eV, with the PAW files F_GW_new, Hf_sv_GW, O_GW_new and Cl_h, the Γ point, Gaussian smearing of 0.08 eV and no dipole correction. Our script moved the atoms by velocity Verlet, with a varying time step. The slab was relaxed in r²SCAN, to forces of 0.04 eV/Å, and starts at rest, with no thermal or zero-point motion. The Cl arrives as a neutral atom with 5 eV far from the surface, and stands for an ion that has been neutralised on its way in. It starts spin-polarised, and the total spin is free to change. The atoms at the slab's back are on weak springs, with friction and a mass of at least 16 daltons, so that they take up the shock as a deep solid would. Atoms over 4.6 Å to the side of the first contact have a weaker friction, which takes up what would have spread sideways, unless the projectile has touched them or they're off their sites. Spin-polarised states are tried as atoms come loose. They're also tried every 70 steps while a bond is broken. If a trial's state is lower, and the atom or group that gains the moment is loose, that gets the difference back as motion, having been pulled back by too high a state. Otherwise the difference is lost. Whatever comes clear of the slab is taken out of the cell, and its energy is corrected for the rest of its way by calculating it and the slab apart. The run ends 60 fs after the last atom had 1 eV or was on its way out, or at a limit of time or steps. It goes on for up to 510 fs after the hardest collision while a halogen, or a projectile heavier than He, is driven in and most of the energy is potential, since it may then rebound. If a bond has changed, an atom other than H is over 2 Å from its place, or the slab has gained or lost an atom, it's then relaxed with its back held, which is a sudden quench.", "surface": "The slab was cut from the bulk crystal, with 3 trilayers, of which the lowest is held. Some of the top layer's O were each exchanged for two F, at places that were sought with the learned potential PET-MAD and ranked in r²SCAN+rVV10. That layer is an oxyfluoride, with about a quarter of the F below the surface. Its back has the same ending, which is held too. The cell is Hf₃₆O₄₈F₄₈, over 131 Å², and 10.8 Å thick. Here only 45 atoms count as its back, and the rest are free.", "known_errors": "This is one trajectory, and no yield or mean. The first collision changes smoothly with the aim and the energy, but what leaves and what damage stays can change wholly with a shift of a few tenths of an Å, as a real surface's vibrations would bring. The surface is undamaged, where one under a plasma is soon disordered. The electrons stay in their ground state, so an ion's neutralisation energy and any heating of the electrons are left out. Along the part of its path that lies no more than 1 Å outside the slab, Lindhard and Scharff's formula puts the projectile's loss to them at 0.4 eV (7% of its energy), which is only a rough guide for so slow an atom, and ignores the slab's gap, which should lessen it. The usual cells' sizes and frictions were tested with the learned potential NEP89 and a ZBL repulsion, on 780 impacts of Ar at 25 to 75 eV on 13 surfaces, against cells of about 800 to 1,500 atoms, which for the amorphous ones were wider but no deeper. The projectile's fate was the same in 97%, and the energy that it kept differed by a mean 0.4% of the impact's. Where either cell lost an atom off its top, both lost as many in about 70%. The counts of broken bonds differed by 28% of their mean. This sort of impact hasn't been checked against measurements.", "doubts": ["Some of these results are doubtful; see the notes after them."], "depths": "Depths count down from the host's top, which is the highest atom of its own elements in the slab at rest, outside any loose molecule, and are negative above that. Bonds are judged by distance.", "first_atoms_near_the_line_of_flight_in_r²SCAN": [{"atom": "F", "depth_Å": -1.78, "off_the_line_by_Å": 0.54, "bonded_to": "1 Hf", "its_shortest_bond_Å": 1.88, "Bader_charge_e": -0.63}, {"atom": "Hf", "depth_Å": 0.0, "off_the_line_by_Å": 0.1, "bonded_to": "3 O and 5 F", "its_shortest_bond_Å": 1.88, "Bader_charge_e": 2.75}, {"atom": "F", "depth_Å": 0.72, "off_the_line_by_Å": 1.97, "bonded_to": "3 Hf", "its_shortest_bond_Å": 2.18, "Bader_charge_e": -0.79}, {"atom": "O", "depth_Å": 1.71, "off_the_line_by_Å": 1.31, "bonded_to": "3 Hf", "its_shortest_bond_Å": 2.05, "Bader_charge_e": -1.29}], "outcome_in_r²SCAN": "The Cl is reflected, and keeps 0.36 eV (7.1% of its energy). Nothing else leaves within 637 fs. No bond is left broken or new.", "the_trajectory_in_r²SCAN": {"fs": 637, "steps": 226, "the_projectile's_greatest_depth_Å": -2.04, "its_closest_approaches_Å": {"F": 1.75, "Hf": 2.52, "O": 2.33}, "what_came_clear": [{"what": "Cl", "through": "the top", "clear_after_fs": 577, "kinetic_energy_far_away_eV": 0.36, "degrees_from_the_normal": 80, "turned_by_degrees": 100, "cost_of_the_rest_of_its_way_when_taken_out_eV": 0.03}], "greatest_kinetic_energy_of_one_of_the_slab's_atoms_eV": {"O": {"in_the_trajectory": 0.16, "from_a_head-on_collision_of_two_free_atoms": 4.29}, "Hf": {"in_the_trajectory": 0.3, "from_a_head-on_collision_of_two_free_atoms": 2.76}, "F": {"in_the_trajectory": 3.01, "from_a_head-on_collision_of_two_free_atoms": 4.54}}, "where_the_energy_is_at_the_end_eV": {"the_motion_of_all_that_left": 0.36, "the_motion_of_all_that_stayed": 1.27, "potential_energy": 1.12, "taken_up_by_friction": 2.73, "lost_by_the_total's_error": -0.49}, "some_steps": {"columns": ["fs", "the projectile's depth, Å", "its kinetic energy, eV", "its nearest atom, Å", "the slab's kinetic energy, eV", "the potential energy, eV"], "rows": [[1.3, -4.96, 5.05, "F 3.23", 0.0, -0.05], [13.3, -4.33, 5.07, "F 2.60", 0.0, -0.07], [25.4, -3.71, 4.48, "F 2.00", 0.02, 0.53], [35.6, -3.27, 2.08, "F 1.75", 0.87, 2.11], [42.8, -3.09, 1.02, "F 1.88", 2.32, 1.72], [72.0, -2.63, 0.93, "F 2.70", 1.66, 2.5], [104.8, -2.15, 0.53, "F 2.50", 1.26, 3.3], [140.8, -2.05, 0.5, "O 2.37", 1.69, 2.85], [249.6, -2.85, 0.63, "F 2.81", 1.92, 2.15], [363.6, -3.87, 0.47, "F 3.10", 1.72, 1.84], [441.6, -4.47, 0.44, "F 2.91", 1.76, 1.41], [567.6, -5.21, 0.39, "F 3.45", 1.39, 1.25], [609.6, null, null, null, 1.17, 1.36]]}}, "the_hardest_collision": {"about": "The step with the greatest force on the projectile, before anything had left. Its potential energy counts from the slab at rest and the projectile far away, and is a single point in each method on r²SCAN's structures.", "fs": 35.6, "depth_Å": -3.27, "nearest_atom": "F", "distance_Å": 1.75, "r²SCAN_force_eV_per_Å": 8.7, "the_projectile's_kinetic_energy_eV": 2.08, "potential_energy_eV": {"r²SCAN": 2.11, "r²SCAN+rVV10": 2.0, "PBEsol": 1.8, "RPBE": 2.39}, "the_methods'_spread": "0.59 eV, which is 12% of the impact's energy", "potential_energy_in_tests_eV": {"r²SCAN with more k-points": 2.11}}, "starting_structure": {"about": "36 atoms at and beneath the first contact, relaxed in r²SCAN. All places are in Cartesian Å, with x and y from the aim, and z from the host's top. The line of flight crosses x = y = 0 at z = 0.00.", "cell": [[11.87, 0.0, 0.0], [-4.945, 11.033, 0.0], [0.0, 0.0, 24.8]], "r²SCAN_gap_on_these_k-points_eV": 5.22, "atoms": ["F 0.24 0.48 1.78", "F 3.10 1.10 1.19", "F -3.17 -2.58 1.19", "F 1.48 3.19 0.96", "F 0.81 -4.17 0.96", "F -2.21 0.02 0.89", "F 1.67 -1.21 0.64", "F -3.94 2.47 0.64", "F -1.04 2.16 0.33", "Hf -0.09 -0.03 0.00", "O -0.93 -1.87 -0.09", "Hf -3.02 -1.43 -0.29", "Hf 3.25 2.25 -0.29", "Hf 0.15 3.62 -0.48", "Hf -0.51 -3.74 -0.48", "F 1.21 1.55 -0.72", "Hf 2.80 -1.57 -0.98", "Hf -2.80 2.10 -0.98", "F 1.49 -3.29 -1.08", "F -4.12 0.39 -1.08", "F 2.15 4.07 -1.09", "O 3.69 0.29 -1.21", "O -2.58 -3.39 -1.21", "O -1.92 3.96 -1.21", "O -1.66 0.37 -1.43", "O 1.05 -0.79 -1.71", "O 0.15 3.21 -2.42", "O -3.30 -1.43 -2.73", "O 2.96 2.24 -2.73", "O -2.52 2.19 -3.08", "O 3.09 -1.49 -3.08", "O -0.92 -1.66 -3.54", "Hf -2.02 0.13 -3.55", "Hf 1.03 -1.03 -3.77", "O -0.07 0.76 -3.78", "Hf 1.22 2.31 -3.97"]}, "notes_on_the_results": {"doubts": ["The total energy rose by up to 0.49 eV (10% of the impact's energy).", "The total energy's final error, of 0.49 eV (10% of the impact's energy), is over a tenth of the little that the projectile lost."]}, "run_times": ["r²SCAN relaxation in VASP (132 atoms): 1,731 s on 32 vCPUs (AMD EPYC).", "single points of a free atom or molecule in VASP, in several spin states (r²SCAN) (1 atoms): 28 s on 16 vCPUs (AMD EPYC).", "a leg of a r²SCAN trajectory in VASP, 7 runs (133 atoms): 2,221 to 8,516 s each on 32 vCPUs (AMD EPYC, Intel Xeon).", "single points in VASP (r²SCAN, r²SCAN+rVV10, PBEsol, RPBE), 2 runs (132 to 133 atoms): 383 to 908 s each on 32 vCPUs (AMD EPYC).", "single points of a free atom or molecule in VASP, in several spin states (r²SCAN, r²SCAN+rVV10, PBEsol, RPBE) (1 atoms): 68 s on 16 vCPUs (AMD EPYC).", "r²SCAN single point in VASP, with Bader's charges by critic2 (132 atoms): 262 s on 32 vCPUs (AMD EPYC).", "single point in VASP (r²SCAN), 2 runs (132 to 133 atoms): 633 to 904 s each on 32 vCPUs (AMD EPYC, Intel Xeon)."]}